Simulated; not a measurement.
{"formula": "Ta3CoAl2N", "space_group": "Fd-3m", "property": "altermagnetism and spin splitting", "method": {"name": "r²SCAN", "program": "dft", "known_error": "Its classing of a given order agreed with a second analysis for all 137 antiferromagnets in our tests, so it is as sure as the calculated order and structure."}, "notes": ["The values leave out spin–orbit coupling.", "The remaining notes are on the crystal's structure and ground state.", "r²SCAN can give a metal moments that are too large, or that the real one lacks, and can choose the wrong order."], "structure": {"origin_choice": 2, "cell": {"a": 11.476}, "sites": [["Ta", "48f", 0.4353, 0.125, 0.125], ["Co", "16c", 0, 0, 0], ["Al", "32e", 0.2071, 0.2071, 0.2071], ["N", "16d", 0.5, 0.5, 0.5]], "relaxed_in": "r²SCAN", "starting_structure": "a guess, made by putting other elements into another crystal's structure, and relaxing or resizing it with learned potentials"}, "values": {"is_altermagnet": false, "largest_spin_moment_within_a_sphere_μB": 0.88, "best_other_order_less_best_altermagnet_meV_per_magnetic_atom": -8.9}, "ground_state": {"method": "r²SCAN", "program": "dft", "energy_above_hull_meV_per_atom": 0, "magnetic_order": "antiferromagnetic"}, "notes_on_the_results": {"notes": ["In the calculated order, spins are opposed in 2/3 of the Co–Co pairs at 4.06 Å. The real crystal's pattern can be another.", "It isn't an altermagnet, since a translation takes one spin's atoms to the other's, which makes the two spins' bands the same at every k-point. Of the orders that were searched, the best altermagnet lies 8.9 meV per Co higher. That compares the best order of each sort on the structure and k-points of the search's rougher runs, and so leaves out what each gains by relaxing."]}}